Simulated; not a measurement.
{"material": "P6₃/mmc C(0001) on R-3 Y₆WO₁₂(10-11)", "family": "metals on semiconductors and insulators", "design": {"substrate": "Y6WO12", "film": "C P6_3/mmc", "fit": 1}, "method": "One abrupt interface between two stoichiometric slabs in vacuum, at 0 K, with the film strained to the substrate. Indices are on the axes of each space group's standard setting. Each crystal was relaxed beforehand in r²SCAN+rVV10 in VASP. The learned potential PET-MAD ranked its faces and endings, and with D3 chose the arrangement, and but for magnetic metals and some other magnets set the film's thinning and inner displacements and each slab's far face, which DFT holds as they are. r²SCAN+rVV10 in our DFT code (PAW, 480 eV, dipole correction) relaxed up to 6 Å on each side of the interface, and the same atoms of each slab alone, for up to three pairs of endings. The values are those of the pair with the highest work of separation less the cost of its two cuts, which is the potential's less what the bare slabs gain in DFT. Band edges are those of the unstrained bulk crystals in HSE06, plus any spin–orbit shift from r²SCAN in VASP, lined up by the atoms' potentials in each slab's middle, and followed to the interface along any field there.", "check_against_measurements": {"summary": "The barriers were compared with published measurements on 249 pairs, whatever face was measured and with a pair's two barriers related by its measured gap, and were 0.45 eV off for electrons and 0.53 for holes (root mean square), with the largest misses on wide gaps. Their differences between two substrates under one metal beat predicting none, though for electrons only narrowly without the gaps of over 5 eV, but those between two metals on one substrate didn't: they were 0.44 eV off against 0.38, though 70% of those measured at 0.2 eV or more had the right sign. The works were compared with those of 62 pairs, mostly from liquid drops on ceramics or glass and then raised by 28% (the median by which the solid metals' calculated surface energies exceed their liquids' measured surface tensions), and were 0.76 J/m² too high on average, most of all on nitrides, SiC and diamond, and their differences were worse than predicting none (1.04 against 0.54 J/m²). The dipole is unchecked. Where two metals' barriers were calculated to differ by 0.65 eV or more, the measured difference was typically a third of that, so a ranking of metals is the calculation's, and may not hold in real contacts. The 25 electron barriers that were calculated at 0.6 eV or less, with 1.5 eV or more for holes, were 0.5 eV too low on average. About a fifth of the library was added after this comparison: most of its magnets, ordered alloys and semimetals, every crystal of over 24 atoms, and those with Pr, Nd or a noble gas. Eleven electron barriers with those metals, seven of them Cr's, were then 0.77 eV off, or 0.43 without Cr on BN, which was 2.2 eV too low. Three more were stopped unfinished.", "properties": {"electron barrier": {"bar": "missed, with an error in a change of substrate of 0.63 eV, against a bar of 0.40 and 1.31 for predicting no change", "least_change_taken_as_resolved": "0.65 eV"}, "hole barrier": {"bar": "missed, with an error in a change of substrate of 0.80 eV, against a bar of 0.40 and 1.71 for predicting no change", "least_change_taken_as_resolved": "0.8 eV"}}, "failed": {"a barrier's change between two metals on one substrate": "an error of 0.44 eV, against a bar of 0.40 and 0.38 for predicting no change", "work of separation": "an error in a change of 1.04 J/m², against a bar of 0.45 and 0.54 for predicting no change"}}, "known_limit": "Against measurements of liquid metals on crystals with a gap, this method's works of separation did worse than predicting no change. They are those of ideal, clean faces, and can be many times the measured ones, above all on diamond, SiC and nitrides.", "warnings": ["Nothing tests how far the two crystals would react in time, or whether this interface could be grown. Other faces, endings or oxygen contents can give very different values."], "caution": "Some of these results are doubtful; see the notes after them.", "substrate": {"formula": "Y6WO12", "space_group": "R-3", "lattice_lengths_A": [9.737, 9.737, 9.293], "face": "(10-11)", "cells_in_the_ending": 1, "outer_planes_before_relaxing": "YO₂, YO at 0.8 Å, YO at 1.7 Å, O₂ at 2.4 Å", "on_the_relaxed_bare_face": "each element's outermost atom lies at a depth of 0.0 Å for O, 0.3 Å for Y and 2.6 Å for W", "hse06_gap_eV": 4.42, "r2scan_rvv10_gap_without_spin_orbit_coupling_eV": 3.46, "spin_orbit_coupling_included": true, "bare_ionisation_energy_eV": 7.17, "bare_electron_affinity_eV": 2.76}, "film": {"formula": "C", "space_group": "P6_3/mmc", "lattice_lengths_A": [2.456, 2.456, 6.64], "face": "(0001)", "cells_in_the_ending": 1, "outer_planes_before_relaxing": "C₂, C₂ at 3.3 Å", "note": "The lattice lengths are the unstrained crystal's, and the bare levels the strained film's.", "bare_work_function_eV": 4.2}, "fit": "8 cells of C(0001) on 1 of Y₆WO₁₂(10-11), with [5-1-40] along [1-10-1], in 40.7 Å² and 121 atoms; the film is strained by −0.9% and −1.7% in the plane and +0.2% along its normal", "values": {"electron_barrier_eV": 1.93, "hole_barrier_eV": 2.49, "work_of_separation_J_per_m2": 0.38, "shortest_distance_across_A": 2.99, "interface_dipole_eV": -0.48}, "standard_errors": {}, "definitions": {"electron_barrier_eV": "The substrate's conduction edge less the Fermi level.", "hole_barrier_eV": "The Fermi level less the substrate's valence edge.", "work_of_separation_J_per_m2": "The energy to part the interface into two relaxed slabs, with the film still strained.", "shortest_distance_across_A": "The shortest distance between an atom of the substrate and one of the film.", "interface_dipole_eV": "How far joining raises the film's levels against the substrate's, from where a common vacuum level puts them."}, "search": ["the learned potential PET-MAD, with D3's dispersion, relaxed 48 placings of 3 pairs of endings, and has a work of separation of 0.26 J/m² for this one", "Y₆WO₁₂ ends, before relaxing and in one cell of its face, in YO₂, YO at 0.8 Å, YO at 1.7 Å, O₂ at 2.4 Å", "C ends, before relaxing and in one cell of its face, in C₂, C₂ at 3.3 Å"], "other_endings": ["in the same DFT with Y₆WO₁₂ ending in YO, YO₂ at 0.7 Å, YO₂ at 1.8 Å, YO at 2.5 Å, which ranks 0.07 J/m² behind: electron barrier 3.21 eV, hole barrier 1.21 eV, dipole +0.13 eV and work of separation 0.47 J/m², with a bare ionisation energy of 5.28 eV for Y₆WO₁₂ and C–O nearest across (its joined cell's furthest atom, of Y, moved 0.34 Å; less sure, for a field in a slab)", "in the same DFT with Y₆WO₁₂ ending in YO, O₂ at 0.8 Å, WO at 1.2 Å, O at 1.6 Å, which ranks 0.16 J/m² behind: electron barrier 1.74 eV, hole barrier 2.68 eV, dipole −0.44 eV and work of separation 0.38 J/m², with a bare ionisation energy of 7.32 eV for Y₆WO₁₂ and C–O nearest across (its joined cell's furthest atom, of O, moved 0.60 Å)"], "bonding": "shortest distance across 2.99 Å (C–O, the film's atom first); contacts within 1.17 times their covalent radii and 0.7 Å of both atoms' shortest: none", "structure": {"cell_A": [[6.418, 0.0, 0.0], [-0.967, 6.345, 0.0], [0.0, 0.0, 44.8]], "symbols": "O O Y Y O O Y O O W O O Y O O Y Y O O O O Y Y O O Y O O W O O Y O O Y Y O O O O Y Y O O Y O O W O O Y O O Y Y O O C C C C C C C C C C C C C C C C C C C C C C C C C C C C C C C C C C C C C C C C C C C C C C C C C C C C C C C C C C C C C C C C", "substrate_atoms": 57, "positions_from_the_learned_potential_A": [[4.35, 0.91, 6.96], [0.57, 2.7, 7.07], [2.61, 1.9, 7.34], [0.8, 4.57, 7.99], [3.01, 4.14, 7.82], [1.37, 0.31, 8.27], [5.76, 1.41, 8.41], [5.44, 3.82, 9.18], [3.28, 2.22, 9.5], [3.62, 4.14, 9.61], [3.79, 6.0, 9.79], [1.66, 4.47, 10.06], [2.2, 0.44, 10.49], [0.28, 1.54, 10.58], [4.1, 3.99, 11.47], [0.05, 3.51, 11.52], [5.48, 0.18, 12.0], [0.1, 5.68, 12.12], [3.37, 0.83, 12.26], [5.6, 2.14, 13.11], [1.49, 3.64, 13.26], [3.49, 2.79, 13.38], [1.55, 5.78, 13.85], [3.92, 5.35, 13.96], [2.24, 1.42, 14.71], [0.32, 2.59, 14.92], [-0.08, 4.93, 15.35], [4.27, 3.31, 15.61], [4.48, 5.22, 15.81], [5.67, 0.79, 16.01], [2.63, 5.51, 16.27], [3.2, 1.5, 16.71], [1.28, 2.68, 16.91], [5.05, 5.09, 17.66], [1.01, 4.66, 17.77], [0.03, 1.3, 18.24], [2.03, 0.46, 18.36], [4.34, 1.95, 18.51], [0.14, 3.27, 19.36], [2.46, 4.75, 19.51], [4.45, 3.9, 19.64], [3.46, 0.57, 20.1], [5.84, 0.11, 20.16], [3.23, 2.54, 21.04], [1.3, 3.64, 21.14], [0.89, 5.97, 21.57], [5.2, 4.43, 21.84], [5.35, 6.3, 22.02], [0.23, 1.86, 22.12], [4.5, 0.25, 22.44], [4.17, 2.67, 23.18], [2.15, 3.76, 23.36], [-0.45, 6.3, 23.82], [1.75, 5.86, 23.63], [0.92, 2.19, 24.33], [2.98, 1.37, 24.52], [5.58, 3.18, 24.61], [0.72, 3.48, 37.84], [1.63, 4.54, 37.84], [0.72, 3.45, 34.32], [0.24, 4.77, 34.32], [0.71, 3.46, 30.85], [1.62, 4.52, 30.85], [0.69, 3.47, 27.46], [0.22, 4.79, 27.46], [3.0, 4.27, 37.84], [3.91, 5.33, 37.84], [3.0, 4.24, 34.32], [2.53, 5.56, 34.32], [2.99, 4.25, 30.86], [3.9, 5.31, 30.86], [2.98, 4.26, 27.47], [2.51, 5.58, 27.47], [5.29, 5.06, 37.84], [-0.22, 6.12, 37.84], [5.29, 5.03, 34.32], [5.78, 0.01, 34.32], [5.28, 5.05, 30.86], [-0.23, 6.11, 30.85], [5.26, 5.05, 27.47], [5.76, 0.03, 27.47], [1.16, 5.86, 37.84], [3.04, 0.57, 37.84], [1.15, 5.83, 34.32], [1.65, 0.8, 34.32], [1.15, 5.84, 30.85], [3.02, 0.55, 30.85], [1.13, 5.84, 27.47], [1.63, 0.82, 27.48], [4.41, 0.31, 37.84], [5.32, 1.36, 37.84], [4.41, 0.27, 34.32], [3.94, 1.6, 34.32], [4.4, 0.29, 30.86], [5.31, 1.35, 30.86], [4.39, 0.29, 27.48], [3.91, 1.61, 27.5], [0.28, 1.1, 37.84], [1.19, 2.16, 37.84], [0.28, 1.07, 34.32], [-0.19, 2.39, 34.32], [0.27, 1.08, 30.85], [1.18, 2.14, 30.85], [0.25, 1.08, 27.47], [-0.22, 2.41, 27.47], [2.57, 1.89, 37.84], [3.47, 2.95, 37.84], [2.56, 1.86, 34.32], [2.09, 3.18, 34.32], [2.55, 1.87, 30.85], [3.46, 2.93, 30.86], [2.54, 1.88, 27.49], [2.07, 3.2, 27.47], [4.85, 2.69, 37.84], [5.76, 3.74, 37.84], [4.85, 2.65, 34.32], [4.38, 3.98, 34.32], [4.84, 2.67, 30.86], [5.75, 3.73, 30.86], [4.82, 2.67, 27.49], [4.35, 3.99, 27.48]], "relaxed_positions_A": [[4.35, 0.91, 6.96], [0.57, 2.7, 7.07], [2.61, 1.9, 7.34], [0.8, 4.57, 7.99], [3.01, 4.14, 7.82], [1.37, 0.31, 8.27], [5.76, 1.41, 8.41], [5.44, 3.82, 9.18], [3.28, 2.22, 9.5], [3.62, 4.14, 9.61], [3.79, 6.0, 9.79], [1.66, 4.47, 10.06], [2.2, 0.44, 10.49], [0.28, 1.54, 10.58], [4.1, 3.99, 11.47], [0.05, 3.51, 11.52], [5.48, 0.18, 12.0], [0.1, 5.68, 12.12], [3.37, 0.83, 12.26], [5.6, 2.14, 13.11], [1.49, 3.64, 13.26], [3.49, 2.79, 13.38], [1.55, 5.78, 13.85], [3.92, 5.35, 13.96], [2.24, 1.42, 14.71], [0.32, 2.59, 14.92], [-0.08, 4.93, 15.35], [4.27, 3.31, 15.61], [4.48, 5.22, 15.81], [5.67, 0.79, 16.01], [2.63, 5.51, 16.27], [3.2, 1.5, 16.71], [1.28, 2.68, 16.91], [5.05, 5.09, 17.66], [1.01, 4.66, 17.77], [0.03, 1.3, 18.24], [2.03, 0.46, 18.36], [4.34, 1.95, 18.51], [0.14, 3.27, 19.36], [2.46, 4.76, 19.51], [4.45, 3.9, 19.64], [3.47, 0.57, 20.1], [5.84, 0.12, 20.17], [3.23, 2.55, 21.04], [1.3, 3.66, 21.15], [0.9, 5.98, 21.6], [5.22, 4.43, 21.83], [5.35, 6.3, 22.03], [0.24, 1.87, 22.14], [4.51, 0.23, 22.45], [4.17, 2.68, 23.18], [2.15, 3.77, 23.36], [-0.46, 6.31, 23.84], [1.75, 5.86, 23.68], [0.91, 2.2, 24.34], [2.98, 1.4, 24.53], [5.58, 3.23, 24.6], [0.74, 3.52, 37.62], [1.65, 4.58, 37.62], [0.73, 3.49, 34.1], [0.26, 4.81, 34.1], [0.69, 3.45, 30.78], [1.6, 4.51, 30.78], [0.72, 3.47, 27.43], [0.24, 4.79, 27.41], [3.02, 4.32, 37.62], [3.93, 5.37, 37.62], [3.02, 4.28, 34.1], [2.55, 5.61, 34.1], [2.98, 4.24, 30.78], [3.89, 5.3, 30.78], [3.01, 4.27, 27.41], [2.53, 5.59, 27.4], [5.31, 5.11, 37.62], [-0.2, 6.17, 37.62], [5.3, 5.08, 34.1], [5.8, 0.05, 34.1], [5.26, 5.03, 30.78], [-0.24, 6.09, 30.78], [5.29, 5.06, 27.42], [5.78, 0.03, 27.41], [1.18, 5.9, 37.62], [3.05, 0.62, 37.62], [1.17, 5.87, 34.1], [1.67, 0.85, 34.1], [1.13, 5.83, 30.78], [3.01, 0.54, 30.78], [1.16, 5.85, 27.41], [1.66, 0.83, 27.43], [4.43, 0.35, 37.62], [5.34, 1.41, 37.62], [4.42, 0.32, 34.1], [3.95, 1.64, 34.1], [4.38, 0.27, 30.78], [5.3, 1.33, 30.78], [4.41, 0.3, 27.42], [3.94, 1.62, 27.45], [0.3, 1.14, 37.62], [1.21, 2.2, 37.62], [0.29, 1.11, 34.1], [-0.18, 2.43, 34.1], [0.25, 1.07, 30.78], [1.16, 2.13, 30.78], [0.28, 1.09, 27.43], [-0.2, 2.41, 27.45], [2.58, 1.94, 37.62], [3.49, 2.99, 37.62], [2.58, 1.9, 34.1], [2.11, 3.23, 34.1], [2.54, 1.86, 30.78], [3.45, 2.92, 30.78], [2.57, 1.89, 27.45], [2.09, 3.21, 27.43], [4.87, 2.73, 37.62], [5.78, 3.79, 37.62], [4.86, 2.7, 34.1], [4.39, 4.02, 34.1], [4.82, 2.65, 30.78], [5.74, 3.71, 30.78], [4.85, 2.68, 27.45], [4.38, 4.0, 27.43]], "largest_force_eV_per_A": 0.067}, "notes_on_the_results": {"warnings": ["C has few states at its Fermi level, which its faces, strain or doping can therefore move, and it's calculated without spin–orbit coupling."]}, "run_times": ["structure search with the learned potential PET-MAD and D3 (121 atoms): 432 s on 16 vCPUs (Intel Xeon).", "r²SCAN+rVV10 potentials and edges of a bulk crystal in our DFT code (19 atoms): 6 s on 16 vCPUs (Intel Xeon).", "HSE06 band edges of a bulk crystal in our DFT code (19 atoms): 8 s on 60 vCPUs (AMD EPYC).", "r²SCAN+rVV10 relaxation of a slab in our DFT code, 7 runs (57 to 121 atoms): 65 to 671 s each on 16 vCPUs (AMD EPYC).", "r²SCAN+rVV10 single point of a slab in our DFT code, 3 runs (121 atoms): 219 to 459 s each on 60 vCPUs (AMD EPYC).", "r²SCAN+rVV10 single point of a slab in our DFT code, 4 runs (57 to 64 atoms): 62 to 202 s each on 16 vCPUs (AMD EPYC)."]}